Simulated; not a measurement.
{"series": "Reactions with H2O in the gas: protolysis, by its H–OH, at a precursor's Br", "what_changes": "the precursor, which may be a fragment of one or the product of its earlier exchanges, and may never have been made", "about": "These values are gathered from the members' own records, and the series may have further members that aren't given here. A pair of members is compared in the methods that have both. The methods disagree on it if two put it in opposite orders, each by more than any stated margin, and it's otherwise too close to tell if one is within that margin. Signs are counted likewise. A percentage is null where the mean size is within the margin. Agreement between methods doesn't show that they're right.", "quantities": [{"quantity": "the reaction's enthalpy at 298 K, in kJ/mol", "methods_and_checks": ["Single points in def2-TZVPD in PySCF, on ωB97X-D3(BJ) structures (or in a few cases ωB97X-V's) that the learned potential OrbMol-v2 proposed, with harmonic thermal terms. Each is one reaction of free molecules in the gas, which was listed by rule, and the pair may react faster in another way. Against measurements on small molecules, ωB97M-V missed three of our five marks. Its reaction enthalpies are off by 7 kJ/mol on average (8%) in 27 cases with no transition metal, which passed, and by 20 (24%) in 14 with one, which missed. Its 16 rates of abstraction are off threefold on average, which passed. Its 12 other rates are off twentyfold, and their changes between like cases by 106%, which missed. The worst are its only two of transition metals: Ti(NMe2)4 with NH3 is ten million times too slow, for no known reason, and Fe(CO)4 with H2, which changes spin, 20,000 times too fast. Its 20 activation energies are off by 7 kJ/mol (42%), which missed. In that order CCSD(T), which lacks that Ti case, is off by 6%, 16%, elevenfold, eightfold and 21%. Four more cases have no calculated rate. Nearly all the rates are of silanes and germanes, and none is of Mo, W, Ru, Rh or Ir, nor of an exchange between centres, a silylation, an addition to an oxo or a transfer of O."], "members": [{"member": "BBr(OH)2 + H2O → B(OH)3 + HBr", "ωB97M-V": -52.6, "PW6B95-D3(BJ)": -53.1, "PBE0-D3(BJ)": -47.9, "r²SCAN-D4": -50.3}, {"member": "BBr2OH + H2O → BBr(OH)2 + HBr", "ωB97M-V": -65.3, "PW6B95-D3(BJ)": -64.1, "PBE0-D3(BJ)": -60.2, "r²SCAN-D4": -64.6}, {"member": "MoO2(OH)Br + H2O → MoO2(OH)2 + HBr", "ωB97M-V": 25.3, "PW6B95-D3(BJ)": 31.6, "PBE0-D3(BJ)": 32.5, "r²SCAN-D4": 27.1}, {"member": "Sc(OH)2Br + H2O → Sc(OH)3 + HBr", "note": "Its own record has doubts.", "ωB97M-V": 50.0, "PW6B95-D3(BJ)": 52.5, "PBE0-D3(BJ)": 56.8, "r²SCAN-D4": 53.5}, {"member": "Sc(OH)Br2 + H2O → Sc(OH)2Br + HBr", "note": "Its own record has doubts.", "ωB97M-V": 33.2, "PW6B95-D3(BJ)": 37.6, "PBE0-D3(BJ)": 41.1, "r²SCAN-D4": 37.7}, {"member": "SiBr(OH)3 + H2O → Si(OH)4 + HBr", "ωB97M-V": -23.4, "PW6B95-D3(BJ)": -21.7, "PBE0-D3(BJ)": -16.0, "r²SCAN-D4": -22.0}, {"member": "SiBr2(OH)2 + H2O → SiBr(OH)3 + HBr", "note": "Its own record has doubts.", "ωB97M-V": -28.8, "PW6B95-D3(BJ)": -26.1, "PBE0-D3(BJ)": -21.0, "r²SCAN-D4": -28.2}, {"member": "SiBr3OH + H2O → SiBr2(OH)2 + HBr", "note": "Its own record has doubts.", "ωB97M-V": -29.4, "PW6B95-D3(BJ)": -26.0, "PBE0-D3(BJ)": -21.9, "r²SCAN-D4": -31.0}, {"member": "Ta(OH)2Br3 + H2O → Ta(OH)3Br2 + HBr", "note": "Its own record has doubts.", "ωB97M-V": -6.0, "PW6B95-D3(BJ)": 3.9, "PBE0-D3(BJ)": 4.6, "r²SCAN-D4": -2.1}, {"member": "Ta(OH)3Br2 + H2O → Ta(OH)4Br + HBr", "note": "Its own record has doubts.", "ωB97M-V": -2.0, "PW6B95-D3(BJ)": 7.5, "PBE0-D3(BJ)": 9.7, "r²SCAN-D4": 6.0}, {"member": "Ta(OH)Br4 + H2O → Ta(OH)2Br3 + HBr", "ωB97M-V": -16.2, "PW6B95-D3(BJ)": -5.6, "PBE0-D3(BJ)": -3.4, "r²SCAN-D4": -12.7}, {"member": "Ti(OH)2Br2 + H2O → Ti(OH)3Br + HBr", "ωB97M-V": 15.4, "PW6B95-D3(BJ)": 23.0, "PBE0-D3(BJ)": 24.5, "r²SCAN-D4": 21.7}, {"member": "Ti(OH)3Br + H2O → Ti(OH)4 + HBr", "ωB97M-V": 29.6, "PW6B95-D3(BJ)": 34.8, "PBE0-D3(BJ)": 36.6, "r²SCAN-D4": 33.7}, {"member": "Ti(OH)Br3 + H2O → Ti(OH)2Br2 + HBr", "ωB97M-V": 6.9, "PW6B95-D3(BJ)": 17.4, "PBE0-D3(BJ)": 17.2, "r²SCAN-D4": 13.9}, {"member": "W(OH)2Br3 + H2O → W(OH)3Br2 + HBr", "note": "Its own record has doubts.", "ωB97M-V": 7.0, "PW6B95-D3(BJ)": 16.2, "PBE0-D3(BJ)": 16.2, "r²SCAN-D4": 8.7}, {"member": "W(OH)3Br2 + H2O → W(OH)4Br + HBr", "note": "Its own record has doubts.", "ωB97M-V": 9.9, "PW6B95-D3(BJ)": 18.8, "PBE0-D3(BJ)": 19.7, "r²SCAN-D4": 14.4}, {"member": "W(OH)Br4 + H2O → W(OH)2Br3 + HBr", "note": "Its own record has doubts.", "ωB97M-V": -14.6, "PW6B95-D3(BJ)": -0.9, "PBE0-D3(BJ)": -0.8, "r²SCAN-D4": -9.2}], "agreement": {"margin": 4.0, "all methods": {"on_each_member's_sign": {"agree": 13, "disagree": 1, "too_close_to_tell": 3}, "on_each_pair's_order": {"agree": 127, "disagree": 0, "too_close_to_tell": 9}}, "PW6B95-D3(BJ) against ωB97M-V": {"on_each_member's_sign": {"agree": 14, "disagree": 0, "too_close_to_tell": 3}, "on_each_pair's_order": {"agree": 128, "disagree": 0, "too_close_to_tell": 8}, "mean_difference": 6.28, "mean_absolute_difference_as_percent_of_the_mean_size": 25.9, "mean_absolute_difference_in_changes_between_members_as_percent_of_their_mean_size": 13.3}, "PBE0-D3(BJ) against ωB97M-V": {"on_each_member's_sign": {"agree": 13, "disagree": 1, "too_close_to_tell": 3}, "on_each_pair's_order": {"agree": 129, "disagree": 0, "too_close_to_tell": 7}, "mean_difference": 8.75, "mean_absolute_difference_as_percent_of_the_mean_size": 35.8, "mean_absolute_difference_in_changes_between_members_as_percent_of_their_mean_size": 8.1}, "r²SCAN-D4 against ωB97M-V": {"on_each_member's_sign": {"agree": 15, "disagree": 0, "too_close_to_tell": 2}, "on_each_pair's_order": {"agree": 128, "disagree": 0, "too_close_to_tell": 8}, "mean_difference": 3.39, "mean_absolute_difference_as_percent_of_the_mean_size": 14.6, "mean_absolute_difference_in_changes_between_members_as_percent_of_their_mean_size": 8.1}}}, {"quantity": "the enthalpy of the fastest path's highest saddle over the free reactants at 298 K, in kJ/mol", "methods_and_checks": ["Single points in def2-TZVPD in PySCF, on ωB97X-D3(BJ) structures (or in a few cases ωB97X-V's) that the learned potential OrbMol-v2 proposed, with harmonic thermal terms. Each is one reaction of free molecules in the gas, which was listed by rule, and the pair may react faster in another way. Against measurements on small molecules, ωB97M-V missed three of our five marks. Its reaction enthalpies are off by 7 kJ/mol on average (8%) in 27 cases with no transition metal, which passed, and by 20 (24%) in 14 with one, which missed. Its 16 rates of abstraction are off threefold on average, which passed. Its 12 other rates are off twentyfold, and their changes between like cases by 106%, which missed. The worst are its only two of transition metals: Ti(NMe2)4 with NH3 is ten million times too slow, for no known reason, and Fe(CO)4 with H2, which changes spin, 20,000 times too fast. Its 20 activation energies are off by 7 kJ/mol (42%), which missed. In that order CCSD(T), which lacks that Ti case, is off by 6%, 16%, elevenfold, eightfold and 21%. Four more cases have no calculated rate. Nearly all the rates are of silanes and germanes, and none is of Mo, W, Ru, Rh or Ir, nor of an exchange between centres, a silylation, an addition to an oxo or a transfer of O."], "members": [{"member": "BBr(OH)2 + H2O → B(OH)3 + HBr", "ωB97M-V": 28.5, "PW6B95-D3(BJ)": 30.7, "PBE0-D3(BJ)": 24.5, "r²SCAN-D4": 20.2}, {"member": "BBr2OH + H2O → BBr(OH)2 + HBr", "ωB97M-V": 26.4, "PW6B95-D3(BJ)": 28.5, "PBE0-D3(BJ)": 19.3, "r²SCAN-D4": 13.9}, {"member": "MoO2(OH)Br + H2O → MoO2(OH)2 + HBr", "ωB97M-V": 43.2, "PW6B95-D3(BJ)": 48.7, "PBE0-D3(BJ)": 40.7, "r²SCAN-D4": 31.9}, {"member": "SiBr(OH)3 + H2O → Si(OH)4 + HBr", "ωB97M-V": 41.5, "PW6B95-D3(BJ)": 42.2, "PBE0-D3(BJ)": 42.8, "r²SCAN-D4": 40.0}, {"member": "SiBr2(OH)2 + H2O → SiBr(OH)3 + HBr", "note": "Its own record has doubts.", "ωB97M-V": 43.9, "PW6B95-D3(BJ)": 46.8, "PBE0-D3(BJ)": 43.1, "r²SCAN-D4": 38.6}, {"member": "SiBr3OH + H2O → SiBr2(OH)2 + HBr", "note": "Its own record has doubts.", "ωB97M-V": 51.6, "PW6B95-D3(BJ)": 53.5, "PBE0-D3(BJ)": 50.2, "r²SCAN-D4": 46.8}, {"member": "Ta(OH)2Br3 + H2O → Ta(OH)3Br2 + HBr", "note": "Its own record has doubts.", "ωB97M-V": -9.1, "PW6B95-D3(BJ)": -1.6, "PBE0-D3(BJ)": -10.3, "r²SCAN-D4": -14.3}, {"member": "Ta(OH)3Br2 + H2O → Ta(OH)4Br + HBr", "note": "Its own record has doubts.", "ωB97M-V": -15.4, "PW6B95-D3(BJ)": -9.8, "PBE0-D3(BJ)": -15.4, "r²SCAN-D4": -18.5}, {"member": "Ta(OH)Br4 + H2O → Ta(OH)2Br3 + HBr", "ωB97M-V": -1.6, "PW6B95-D3(BJ)": 4.2, "PBE0-D3(BJ)": 1.1, "r²SCAN-D4": -8.4}, {"member": "Ti(OH)2Br2 + H2O → Ti(OH)3Br + HBr", "ωB97M-V": 20.4, "PW6B95-D3(BJ)": 25.2, "PBE0-D3(BJ)": 15.7, "r²SCAN-D4": 7.8}, {"member": "Ti(OH)3Br + H2O → Ti(OH)4 + HBr", "ωB97M-V": 14.2, "PW6B95-D3(BJ)": 18.2, "PBE0-D3(BJ)": 9.3, "r²SCAN-D4": 2.2}, {"member": "Ti(OH)Br3 + H2O → Ti(OH)2Br2 + HBr", "ωB97M-V": 32.4, "PW6B95-D3(BJ)": 36.9, "PBE0-D3(BJ)": 28.7, "r²SCAN-D4": 21.6}, {"member": "W(OH)2Br3 + H2O → W(OH)3Br2 + HBr", "note": "Its own record has doubts.", "ωB97M-V": 7.2, "PW6B95-D3(BJ)": 13.8, "PBE0-D3(BJ)": 8.6, "r²SCAN-D4": -0.8}, {"member": "W(OH)3Br2 + H2O → W(OH)4Br + HBr", "note": "Its own record has doubts.", "ωB97M-V": -8.0, "PW6B95-D3(BJ)": -2.3, "PBE0-D3(BJ)": -13.8, "r²SCAN-D4": -22.7}, {"member": "W(OH)Br4 + H2O → W(OH)2Br3 + HBr", "note": "Its own record has doubts.", "ωB97M-V": -0.2, "PW6B95-D3(BJ)": 7.8, "PBE0-D3(BJ)": 2.5, "r²SCAN-D4": -6.7}], "agreement": {"margin": 4.0, "all methods": {"on_each_member's_sign": {"agree": 9, "disagree": 2, "too_close_to_tell": 4}, "on_each_pair's_order": {"agree": 95, "disagree": 2, "too_close_to_tell": 8}}, "PW6B95-D3(BJ) against ωB97M-V": {"on_each_member's_sign": {"agree": 11, "disagree": 0, "too_close_to_tell": 4}, "on_each_pair's_order": {"agree": 97, "disagree": 0, "too_close_to_tell": 8}, "mean_difference": 4.52, "mean_absolute_difference_as_percent_of_the_mean_size": 19.7, "mean_absolute_difference_in_changes_between_members_as_percent_of_their_mean_size": 9.8}, "PBE0-D3(BJ) against ωB97M-V": {"on_each_member's_sign": {"agree": 13, "disagree": 0, "too_close_to_tell": 2}, "on_each_pair's_order": {"agree": 95, "disagree": 0, "too_close_to_tell": 10}, "mean_difference": -1.87, "mean_absolute_difference_as_percent_of_the_mean_size": 12.9, "mean_absolute_difference_in_changes_between_members_as_percent_of_their_mean_size": 14.2}, "r²SCAN-D4 against ωB97M-V": {"on_each_member's_sign": {"agree": 11, "disagree": 0, "too_close_to_tell": 4}, "on_each_pair's_order": {"agree": 96, "disagree": 1, "too_close_to_tell": 8}, "mean_difference": -8.23, "mean_absolute_difference_as_percent_of_the_mean_size": 35.9, "mean_absolute_difference_in_changes_between_members_as_percent_of_their_mean_size": 17.8}}}]}